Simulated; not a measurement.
{"property": "how strain changes a point defect's energies", "host": "zinc-blende GaP", "formula": "GaP", "defect": "N on a site of P paired with a vacancy of P", "symbol": "N_P–v_P", "method": "Plane-wave PAW DFT, in a supercell of 256 sites with one k-point away from Γ, Gaussian smearing of 0.01 eV and no symmetry, at 0 K and without vibrations, dispersion or spin–orbit coupling. Each charge starts from its own lowest site, structure and spin, which a search of many sites, rebonded shapes and random moves had found in r²SCAN and HSE06, without strain and with an older build. Other low shapes or spins were tried again here, and any that came lower was taken. HSE06 relaxed the atoms to 0.005 eV/Å without strain, and to 0.01 at each strain of the series. DD-r²SCAN and r²SCAN each moved the atoms again, without strain. Each method has its own lattice and elastic constants, and its cutoff's middle is 510 eV in HSE06, 570 eV in DD-r²SCAN and 570 eV in r²SCAN. DD-r²SCAN is a dielectric-dependent global hybrid on r²SCAN, whose 10.7% of exact exchange is the inverse of r²SCAN's optical permittivity. G₀W₀ gives only the slope of the host's gap, on r²SCAN's orbitals and lattice and among 6×6×6 k-points. Each relaxed cell was searched for lower electronic states. A strained one starts from the unstrained structure and magnetic order, so another form may come lower under strain. Dipoles come from the stress less the perfect supercell's, averaged over the defect's own symmetry. Charged formation energies have Kumagai and Oba's correction, with r²SCAN's static permittivity and its slope in the strain. Their dipoles take the band edge's own slope, in place of the program's estimated offset.", "known_error": "Against measurements, and as a share of their mean size, HSE06 missed the volumes of 12 dopants in Si, Ge, GaAs and diamond by 20% on average, the pressure shifts of 16 levels in Si, Ge, GaAs and InP by 19%, and the traceless dipoles of 6 defects in Si and diamond by 26%, with every clear sign right. Most of those levels' shifts are largely the band's own. No other host was checked, and so no oxide or nitride.", "definitions": "Strain and stress are positive in tension. The conventional cell's a lies along x and its b in the plane of x and y, and tensors are listed as xx, yy, zz, yz, xz and xy. The elastic dipole is minus the formation energy's slope in the strain, with the atoms' chemical potentials fixed. The relaxation volume is that energy's slope in the pressure, where 1 Å³ is 6.24 meV/GPa. It's the crystal's change of volume at a fixed number of sites. An atom's listed neighbours are only its nearest, and may leave out bonds that are over about a tenth longer. So these volumes and the series leave out the new site that a vacancy's atom may take elsewhere, which its formation volume and enthalpy would include. A charged defect's values depend on where its electrons go, and have the Fermi level tied to the valence band's top unless they name the conduction band. Where a strain splits either edge, dipoles and slopes take its mean, while the series takes the highest valence state and the lowest conduction one. Under biaxial strain the crystal is a film on the named plane with a free face, and under uniaxial stress a bar along the named direction with free sides, both by linear elasticity. Slopes are for the printed orientation under each equivalent plane or direction. The series takes at each sign the one that lowers the energy most, as if the defect could turn. Each charge is oriented and turned by itself, so the difference of two charges' printed slopes needn't be a level's.", "notes": ["By the search it can also take the charge -3, at which it wasn't strained."], "host_crystal": {"space_group": "F-43m", "a_b_c_Å": {"HSE06": [5.465, 5.465, 5.465], "DD-r²SCAN": [5.444, 5.444, 5.444], "r²SCAN": [5.452, 5.452, 5.452]}, "volume_per_atom_Å3": {"HSE06": 20.4, "DD-r²SCAN": 20.17, "r²SCAN": 20.26}, "bulk_modulus_GPa": {"HSE06": 88, "DD-r²SCAN": 91, "r²SCAN": 88}, "elastic_constants_in_HSE06_GPa": {"C11": 142, "C12": 61, "C44": 72}, "band_gap_eV": {"HSE06": 2.27, "DD-r²SCAN": 2.35, "r²SCAN": 1.85}, "gap_under_pressure_meV_per_GPa": {"HSE06": -19.7, "DD-r²SCAN": -18.0, "r²SCAN": -19.1, "G₀W₀": -13.3}, "dipole_to_add_per_unit_charge_for_the_conduction_band_in_HSE06_eV": [-1.7, -1.7, -1.7, 0.0, 0.0, 0.0]}, "states": [{"charge": 3, "net_spin_μB": 0, "structure_in_HSE06": {"point_group_within_0.04_Å": "m", "in_words": "One N has 4 Ga at 1.94 to 2.12 Å, and lies on a site of P, which in the perfect crystal has 4 neighbours at a mean 2.37 Å. A site of P, which in the perfect crystal has 4 neighbours at a mean 2.37 Å, is empty, with 4 Ga at 2.88 to 3.02 Å from its middle. The host's other largest moves are Ga by 0.72 Å, Ga by 0.54 Å, Ga by 0.51 Å and Ga by 0.51 Å.", "nearest_atoms_Å": ["N -1.40 -0.01 1.40", "Ga -0.47 -1.44 0.47", "Ga -0.17 1.17 2.58", "Ga -2.58 1.17 0.17", "Ga -2.64 -1.21 2.64", "Ga -0.27 1.67 -3.06", "Ga 3.06 1.67 0.27", "Ga 3.09 -1.65 -3.09"]}, "Bader_charges_and_volumes_in_HSE06": "N -1.56 e and 16.7 Å³; the perfect host's Ga +0.97 e and 14.6 Å³; the perfect host's P -0.97 e and 26.2 Å³", "elastic_dipole_eV": {"HSE06": [0.9, -2.7, 0.9, -0.3, -2.4, 0.3], "DD-r²SCAN": [0.8, -3.0, 0.8, -0.4, -2.5, 0.4], "r²SCAN": [1.1, -2.6, 1.1, -0.4, -2.4, 0.4]}, "relaxation_volume_Å3": {"HSE06": -0.5, "DD-r²SCAN": -0.9, "r²SCAN": -0.3}, "relaxation_volume_with_the_Fermi_level_at_the_conduction_band_Å3": {"HSE06": -10.0, "DD-r²SCAN": -9.5, "r²SCAN": -9.4}, "slopes_of_the_formation_energy": {"meV_per_%_of_biaxial_strain": {"(0 0 1), (1 0 0)": {"HSE06": 26, "DD-r²SCAN": 29, "r²SCAN": 24}, "(0 1 0)": {"HSE06": -41, "DD-r²SCAN": -41, "r²SCAN": -44}}, "meV_per_%_of_strain_under_uniaxial_stress": {"[1 1 0], [0 1 -1]": {"HSE06": 9, "DD-r²SCAN": 11, "r²SCAN": 8}, "[1 -1 0], [0 1 1]": {"HSE06": 16, "DD-r²SCAN": 18, "r²SCAN": 16}, "[1 0 -1]": {"HSE06": -44, "DD-r²SCAN": -45, "r²SCAN": -46}, "[1 0 1]": {"HSE06": 4, "DD-r²SCAN": 5, "r²SCAN": 3}}}}, {"charge": 1, "net_spin_μB": 0, "structure_in_HSE06": {"point_group_within_0.04_Å": "1", "in_words": "One N has 4 Ga at 1.95 to 2.10 Å, and lies on a site of P, which in the perfect crystal has 4 neighbours at a mean 2.37 Å. A site of P, which in the perfect crystal has 4 neighbours at a mean 2.37 Å, is empty, with 2 Ga at 2.00 to 2.03 Å, 1 Ga at 2.63 Å and 1 Ga at 2.90 Å from its middle. The host's other largest moves are Ga by 0.61 Å, Ga by 0.41 Å, Ga by 0.39 Å and Ga by 0.31 Å.", "nearest_atoms_Å": ["N -1.40 -0.01 1.39", "Ga -0.40 -1.38 0.42", "Ga 2.69 1.10 -0.32", "Ga 2.71 -1.05 -2.51", "Ga -2.57 1.17 0.17", "Ga -0.14 1.20 2.53", "Ga -2.61 -1.19 2.62", "Ga -0.10 1.53 -2.92"]}, "Bader_charges_and_volumes_in_HSE06": "N -1.56 e and 16.4 Å³", "elastic_dipole_eV": {"HSE06": [-12.0, -18.5, -15.0, -5.0, -2.8, 0.9], "DD-r²SCAN": [-12.3, -18.9, -15.2, -5.1, -2.9, 0.9], "r²SCAN": [-12.0, -18.1, -14.5, -4.7, -2.9, 1.0]}, "relaxation_volume_Å3": {"HSE06": -27.7, "DD-r²SCAN": -27.3, "r²SCAN": -27.1}, "relaxation_volume_with_the_Fermi_level_at_the_conduction_band_Å3": {"HSE06": -30.8, "DD-r²SCAN": -30.1, "r²SCAN": -30.2}, "slopes_of_the_formation_energy": {"meV_per_%_of_biaxial_strain": {"(0 0 1)": {"HSE06": 177, "DD-r²SCAN": 181, "r²SCAN": 177}, "(0 1 0)": {"HSE06": 111, "DD-r²SCAN": 113, "r²SCAN": 112}, "(1 0 0)": {"HSE06": 231, "DD-r²SCAN": 236, "r²SCAN": 224}}, "meV_per_%_of_strain_under_uniaxial_stress": {"[1 1 0]": {"HSE06": 77, "DD-r²SCAN": 80, "r²SCAN": 77}, "[1 -1 0]": {"HSE06": 95, "DD-r²SCAN": 98, "r²SCAN": 97}, "[1 0 -1]": {"HSE06": 26, "DD-r²SCAN": 26, "r²SCAN": 25}, "[0 1 1]": {"HSE06": 164, "DD-r²SCAN": 168, "r²SCAN": 157}, "[0 1 -1]": {"HSE06": 61, "DD-r²SCAN": 64, "r²SCAN": 62}, "[1 0 1]": {"HSE06": 83, "DD-r²SCAN": 85, "r²SCAN": 85}}}}, {"charge": -1, "net_spin_μB": 0, "structure_in_HSE06": {"point_group_within_0.04_Å": "1", "in_words": "One N has 4 Ga at 2.02 to 2.09 Å, and lies on a site of P, which in the perfect crystal has 4 neighbours at a mean 2.37 Å. A site of P, which in the perfect crystal has 4 neighbours at a mean 2.37 Å, is empty, with 3 Ga at 1.99 to 2.03 Å and 1 Ga at 2.26 Å from its middle. The host's other largest moves are Ga by 0.61 Å, Ga by 0.60 Å, Ga by 0.55 Å and Ga by 0.52 Å.", "nearest_atoms_Å": ["N 1.42 0.03 -1.36", "Ga -2.84 0.95 0.39", "Ga 0.08 0.96 2.27", "Ga 2.53 -1.19 -2.53", "Ga -2.87 -1.02 2.38", "Ga 0.14 1.16 -2.48", "Ga 2.60 1.22 -0.21", "Ga 0.26 -0.88 0.12"]}, "Bader_charges_and_volumes_in_HSE06": "N -1.57 e and 16.0 Å³", "elastic_dipole_eV": {"HSE06": [-12.1, -27.2, -28.3, -0.1, -2.1, 0.8], "DD-r²SCAN": [-12.0, -27.7, -28.8, -0.1, -2.1, 0.8], "r²SCAN": [-11.7, -26.7, -27.7, -0.1, -2.1, 0.8]}, "relaxation_volume_Å3": {"HSE06": -41.2, "DD-r²SCAN": -40.3, "r²SCAN": -40.2}, "relaxation_volume_with_the_Fermi_level_at_the_conduction_band_Å3": {"HSE06": -38.0, "DD-r²SCAN": -37.4, "r²SCAN": -37.1}, "slopes_of_the_formation_energy": {"meV_per_%_of_biaxial_strain": {"(0 0 1)": {"HSE06": 151, "DD-r²SCAN": 150, "r²SCAN": 148}, "(0 1 0)": {"HSE06": 170, "DD-r²SCAN": 171, "r²SCAN": 167}, "(1 0 0)": {"HSE06": 452, "DD-r²SCAN": 462, "r²SCAN": 444}}, "meV_per_%_of_strain_under_uniaxial_stress": {"[1 1 0]": {"HSE06": 65, "DD-r²SCAN": 66, "r²SCAN": 65}, "[1 -1 0]": {"HSE06": 82, "DD-r²SCAN": 82, "r²SCAN": 80}, "[1 0 -1]": {"HSE06": 62, "DD-r²SCAN": 62, "r²SCAN": 60}, "[0 1 1]": {"HSE06": 221, "DD-r²SCAN": 227, "r²SCAN": 219}, "[0 1 -1]": {"HSE06": 220, "DD-r²SCAN": 226, "r²SCAN": 217}, "[1 0 1]": {"HSE06": 105, "DD-r²SCAN": 105, "r²SCAN": 104}}}}], "levels": [{"transition": "(+3/+1)", "notes": ["In r²SCAN it lies outside the gap."], "above_the_valence_band_eV": {"HSE06": 0.23, "DD-r²SCAN": 0.17, "r²SCAN": -0.11}, "growth_of_its_distance_from_the_valence_band_meV_per_GPa": {"HSE06": -85, "DD-r²SCAN": -82, "r²SCAN": -84}, "growth_of_its_distance_from_the_conduction_band_meV_per_GPa": {"HSE06": 65, "DD-r²SCAN": 64, "r²SCAN": 65}}, {"transition": "(+1/-1)", "above_the_valence_band_eV": {"HSE06": 1.12, "DD-r²SCAN": 1.1, "r²SCAN": 0.81}, "growth_of_its_distance_from_the_valence_band_meV_per_GPa": {"HSE06": -42, "DD-r²SCAN": -41, "r²SCAN": -41}, "growth_of_its_distance_from_the_conduction_band_meV_per_GPa": {"HSE06": 22, "DD-r²SCAN": 23, "r²SCAN": 22}}], "agreement_of_the_methods": "Each of the defect's volumes and slopes has 3 methods. Of the 33 that aren't close to zero, they agree on every sign, and their range is a median 3% of the largest size. They agree on the order of the charges' volumes.", "series_in_HSE06": {"hydrostatic_pressure": {"volume_change_%": [-1.5, 0.0, 1.5], "pressure_GPa": [1.36, 0.0, -1.27], "band_gap_eV": [2.246, 2.271, 2.295], "charge_+3": {"change_in_formation_energy_meV": [-9, 0, 1], "the_same_at_the_conduction_band_meV": [-86, 0, 72], "mean_distance_from_N_to_its_4_nearest_Ga_Å": [2.039, 2.051, 2.064], "mean_distance_from_an_empty_site_of_P_to_its_neighbours_Å": [2.891, 2.92, 2.948]}, "charge_+1": {"change_in_formation_energy_meV": [-239, 0, 216], "the_same_at_the_conduction_band_meV": [-265, 0, 240], "mean_distance_from_N_to_its_4_nearest_Ga_Å": [2.038, 2.049, 2.06], "mean_distance_from_an_empty_site_of_P_to_its_neighbours_Å": [2.354, 2.392, 2.429]}, "charge_-1": {"change_in_formation_energy_meV": [-352, 0, 324], "mean_distance_from_N_to_its_4_nearest_Ga_Å": [2.035, 2.045, 2.055], "mean_distance_from_an_empty_site_of_P_to_its_neighbours_Å": [2.046, 2.071, 2.096]}, "(+3/+1)_above_the_valence_band_eV": [0.119, 0.234, 0.342], "(+1/-1)_above_the_valence_band_eV": [1.065, 1.122, 1.176]}, "biaxial_strain_on_(0 0 1)_unless_another_is_named": {"strain_%": [-2.0, -1.0, 0.0, 1.0, 2.0], "stress_GPa": [-3.21, -1.55, 0.0, 1.46, 2.82], "volume_change_per_unit_strain": 1.14, "band_gap_eV": [2.047, 2.16, 2.271, 2.114, 1.96], "rise_of_the_valence_top_beyond_its_mean_slope_meV": [82, 39, 0, 71, 138], "what_spin–orbit_coupling_would_add_to_that_rise_meV": [-1, -1, 0, -19, -24], "charge_+3": {"plane": ["(0 0 1)", "(0 0 1)", null, "(0 1 0)", "(0 1 0)"], "change_in_formation_energy_meV": [128, 76, 0, 159, 283], "the_same_at_the_conduction_band_meV": [-545, -259, 0, -314, -651], "mean_distance_from_N_to_its_4_nearest_Ga_Å": [2.031, 2.041, 2.051, 2.057, 2.064], "mean_distance_from_an_empty_site_of_P_to_its_neighbours_Å": [2.876, 2.898, 2.92, 2.941, 2.962]}, "charge_+1": {"plane": ["(1 0 0)", "(1 0 0)", null, "(0 1 0)", "(0 1 0)"], "change_in_formation_energy_meV": [-453, -210, 0, 169, 309], "the_same_at_the_conduction_band_meV": [-677, -321, 0, 11, -2], "mean_distance_from_N_to_its_4_nearest_Ga_Å": [2.031, 2.039, 2.049, 2.056, 2.062], "mean_distance_from_an_empty_site_of_P_to_its_neighbours_Å": [2.363, 2.376, 2.392, 2.426, 2.458]}, "charge_-1": {"plane": ["(1 0 0)", "(1 0 0)", null, "(0 0 1)", "(0 0 1)"], "change_in_formation_energy_meV": [-1069, -512, 0, 71, 130], "mean_distance_from_N_to_its_4_nearest_Ga_Å": [2.03, 2.037, 2.045, 2.052, 2.059], "mean_distance_from_an_empty_site_of_P_to_its_neighbours_Å": [2.051, 2.061, 2.071, 2.094, 2.117]}, "(+3/+1)_above_the_valence_band_eV": [-0.056, 0.091, 0.234, 0.239, 0.247], "notes": ["At -2%, (+3/+1) lies in the valence band, so the charge +3 isn't stable in the gap there, though the supercell holds it."], "(+1/-1)_above_the_valence_band_eV": [0.814, 0.971, 1.122, 1.073, 1.032]}, "uniaxial_stress_along_[1 1 0]_unless_another_is_named": {"strain_%": [-1.0, 0.0, 1.0], "stress_GPa": [-1.5, 0.0, 1.44], "volume_change_per_unit_strain": 0.56, "band_gap_eV": [2.176, 2.271, 2.184], "rise_of_the_valence_top_beyond_its_mean_slope_meV": [60, 0, 34], "what_spin–orbit_coupling_would_add_to_that_rise_meV": [-17, 0, -6], "charge_+3": {"direction": ["[1 -1 0]", null, "[1 0 -1]"], "change_in_formation_energy_meV": [158, 0, 52], "the_same_at_the_conduction_band_meV": [-128, 0, -210], "mean_distance_from_N_to_its_4_nearest_Ga_Å": [2.046, 2.051, 2.053], "mean_distance_from_an_empty_site_of_P_to_its_neighbours_Å": [2.908, 2.92, 2.931]}, "charge_+1": {"direction": ["[0 1 1]", null, "[1 0 -1]"], "change_in_formation_energy_meV": [-113, 0, 54], "the_same_at_the_conduction_band_meV": [-208, 0, -33], "mean_distance_from_N_to_its_4_nearest_Ga_Å": [2.044, 2.049, 2.05], "mean_distance_from_an_empty_site_of_P_to_its_neighbours_Å": [2.391, 2.392, 2.407]}, "charge_-1": {"direction": ["[0 1 1]", null, "[1 0 -1]"], "change_in_formation_energy_meV": [-290, 0, 23], "mean_distance_from_N_to_its_4_nearest_Ga_Å": [2.042, 2.045, 2.048], "mean_distance_from_an_empty_site_of_P_to_its_neighbours_Å": [2.066, 2.071, 2.082]}, "(+3/+1)_above_the_valence_band_eV": [0.099, 0.234, 0.235], "(+1/-1)_above_the_valence_band_eV": [1.033, 1.122, 1.106]}}, "run_times": ["r²SCAN relaxation and search for lower states of the perfect supercell, in the DFT code (256 atoms): 223 s on 32 vCPUs (AMD EPYC).", "r²SCAN relaxation, in the DFT code, 7 runs (255 atoms): 158 to 539 s each on 16 vCPUs (AMD EPYC, Intel Xeon).", "HSE06 relaxation and search for lower states of the perfect supercell, in the DFT code (256 atoms): 81 s on one H100.", "HSE06 relaxation and search for lower states, in the DFT code, 3 runs (255 atoms): 1,913 to 2,904 s each on 32 vCPUs (AMD EPYC, Intel Xeon).", "HSE06 relaxations and searches for lower states under strain of the perfect supercell, in the DFT code, 6 runs (256 atoms): 134 to 281 s each on one H200.", "HSE06 relaxations and searches for lower states under strain of the perfect supercell, in the DFT code (256 atoms): 145 s on one H100.", "HSE06 relaxations and searches for lower states under strain, in the DFT code, 3 runs (255 atoms): 604 to 646 s each on one H100.", "DD-r²SCAN relaxation and search for lower states of the perfect supercell, in the DFT code (256 atoms): 99 s on one H200.", "DD-r²SCAN relaxation and search for lower states, in the DFT code, 3 runs (255 atoms): 103 to 120 s each on one H100.", "r²SCAN relaxation and search for lower states, in the DFT code, 3 runs (255 atoms): 372 to 948 s each on 32 vCPUs (AMD EPYC, Intel Xeon)."]}